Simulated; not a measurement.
{"formula": "Fr2Cu2VTe4", "space_group": "C222", "property": "Bader charges", "method": {"name": "r²SCAN+rVV10, with Bader's analysis of the density", "program": "our DFT code", "known_error": "In our tests on over 100 crystals, our DFT code's and VASP's mean charges of an element differed by 0.01 e in the median, and by about 0.3 e at most, in perchlorates, where our DFT code's match a calculation with all the electrons."}, "notes": ["A Bader charge is not an oxidation state: in a salt it's usually smaller, and in an alloy it also counts how the atoms share the space.", "Our own script averages the atoms' charges, and gives any maximum of the density on a bond between two like atoms of a non-metal or metalloid to those atoms.", "Electrons between the atoms, as in an electride, count as an atom's unless the density has a maximum there.", "The values leave out spin–orbit coupling.", "The remaining notes are on the crystal's structure and ground state.", "Nearly all the compounds of Fr from which the hull is built are copies of like elements' compounds, so a missing competing phase is likelier than usual.", "r²SCAN+rVV10 can give a metal moments that are too large, or that the real one lacks, and can choose the wrong order."], "caution": "The crystal's structure or ground state is in some doubt; see the notes after the results.", "structure": {"cell": {"a": 6.201, "b": 15.248, "c": 6.2}, "sites": [["Fr", "4k", 0.25, 0.25, 0.2549], ["Cu", "2a", 0, 0, 0], ["Cu", "2c", 0.5, 0, 0.5], ["V", "2b", 0, 0.5, 0], ["Te", "8l", 0.247, 0.4076, 0.7538]], "relaxed_in": "r²SCAN+rVV10", "starting_structure": "a guess, made by putting other elements into another crystal's structure, with its cell estimated from like compounds, by learned potentials and a fit to DFT's volumes"}, "values": {"mean_charges_e": {"Fr": 0.76, "Cu": 0.2, "V": 1.16, "Te": -0.77}, "mean_basin_volumes_Å3": {"Fr": 40.8, "Cu": 16.6, "V": 12.8, "Te": 41.4}}, "ground_state": {"method": "r²SCAN+rVV10", "program": "our DFT code", "energy_above_hull_meV_per_atom": 0, "magnetic_order": "ferromagnetic", "kind_of_order_is_decided_in_this_method": false}, "notes_on_the_results": {"notes": ["The remaining notes are on the crystal's structure and ground state.", "The magnetic order is undecided, since the lowest states are too close to rank with confidence."]}, "run_times": {"this_property": ["Our DFT code, r²SCAN+rVV10 single point with Bader charges (9 atoms, 288 k-points, spin-polarised): 2.3 min on 16 vCPUs (Intel Xeon)."]}}